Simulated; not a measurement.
{"material": "Pnnm OsP₂(010) on R-3c InBO₃(10-14)", "family": "junctions of semiconductors and insulators", "design": {"substrate": "InBO3", "film": "OsP2", "fit": 1}, "method": "One abrupt interface between two stoichiometric slabs in vacuum, at 0 K, with the film strained to the substrate. Indices are on the axes of each space group's standard setting. Each crystal was relaxed beforehand in r²SCAN+rVV10 in VASP. The learned potential PET-MAD ranked its faces and endings, and with D3 chose the arrangement, and but for magnetic metals and some other magnets set the film's thinning and inner displacements and each slab's far face, which DFT holds as they are. r²SCAN+rVV10 in our DFT code (PAW, 480 eV, dipole correction) relaxed up to 6 Å on each side of the interface, and the same atoms of each slab alone, for up to three pairs of endings. The values are those of the pair with the highest work of separation less the cost of its two cuts, which is the potential's less what the bare slabs gain in DFT. Band edges are those of the unstrained bulk crystals in HSE06, plus any spin–orbit shift from r²SCAN in VASP, lined up by the atoms' potentials in each slab's middle, and followed to the interface along any field there.", "check_against_measurements": {"summary": "The valence offsets were compared with published measurements on 103 pairs, whatever face was measured, and the conduction offsets on 40, many of them derived from measured gaps. They were 0.91 and 0.93 eV off (root mean square). Half of the valence offsets were within 0.38 eV, but 19 missed by over 1 eV, and the worst by 3.9 eV. Sorted afterwards, those with a face that is said to be made neutral by a partly filled plane, or with a warning of a field, did no better than predicting no change, and those with a gap of over 6 eV were about 1.2 eV off. The work and the dipole are unchecked. About a fifth of the library was added after this comparison: most of its magnets, ordered alloys and semimetals, every crystal of over 24 atoms, and those with Pr, Nd or a noble gas.", "properties": {"valence offset": {"bar": "missed, with a mean error in a change of 0.92 eV, against a bar of 0.35 and 1.76 for predicting no change", "least_change_taken_as_resolved": "0.95 eV"}, "conduction offset": {"bar": "missed, with a mean error in a change of 0.70 eV, against a bar of 0.35 and 1.42 for predicting no change", "least_change_taken_as_resolved": "0.95 eV"}}}, "known_limit": "Our DFT code often warns that a k-mesh, which is shifted off Γ, lacks the crystal's symmetry. For 107 bulk crystals with that warning, the HSE06 gaps were within 0.1 eV of VASP's. Its effect on the slabs is untested.", "warnings": ["Nothing tests how far the two crystals would react in time, or whether this interface could be grown. Other faces, endings or oxygen contents can give very different values."], "substrate": {"formula": "InBO3", "space_group": "R-3c", "lattice_lengths_A": [4.84, 4.84, 15.442], "face": "(10-14)", "cells_in_the_ending": 1, "outer_planes_before_relaxing": "O₂, In₂B₂O₂ at 0.8 Å, O₂ at 1.6 Å, O₂ at 2.8 Å", "on_the_relaxed_bare_face": "each element's outermost atom lies at a depth of 0.0 Å for O, 0.7 Å for B and 0.9 Å for In", "hse06_gap_eV": 4.76, "r2scan_rvv10_gap_without_spin_orbit_coupling_eV": 3.6, "spin_orbit_coupling_included": true, "bare_ionisation_energy_eV": 8.5, "bare_electron_affinity_eV": 3.74}, "film": {"formula": "OsP2", "space_group": "Pnnm", "lattice_lengths_A": [5.088, 5.895, 2.931], "face": "(010)", "cells_in_the_ending": 1, "outer_planes_before_relaxing": "P, Os at 0.7 Å, P at 1.5 Å, P at 2.9 Å", "on_the_relaxed_bare_face": "each element's outermost atom lies at a depth of 0.0 Å for P and 1.0 Å for Os", "note": "The lattice lengths are the unstrained crystal's, and the bare levels the strained film's.", "hse06_gap_eV": 1.38, "r2scan_rvv10_gap_without_spin_orbit_coupling_eV": 0.92, "spin_orbit_coupling_included": true, "bare_ionisation_energy_eV": 6.07, "bare_electron_affinity_eV": 4.7}, "fit": "5 cells of OsP₂(010) on 2 of InBO₃(10-14), with [100] along [1-210], in 73.5 Å² and 260 atoms; the film is strained by +3.7% and −4.9% in the plane and +1.7% along its normal", "values": {"valence_offset_eV": 1.68, "conduction_offset_eV": -1.71, "work_of_separation_J_per_m2": 1.07, "shortest_distance_across_A": 2.15, "interface_dipole_eV": -0.75, "alignment": "straddling (type I), with the lower conduction edge in OsP₂ and the higher valence edge in OsP₂"}, "standard_errors": {}, "definitions": {"valence_offset_eV": "The film's valence edge less the substrate's.", "conduction_offset_eV": "The film's conduction edge less the substrate's.", "work_of_separation_J_per_m2": "The energy to part the interface into two relaxed slabs, with the film still strained.", "shortest_distance_across_A": "The shortest distance between an atom of the substrate and one of the film.", "interface_dipole_eV": "How far joining raises the film's levels against the substrate's, from where a common vacuum level puts them."}, "search": ["the learned potential PET-MAD, with D3's dispersion, relaxed 32 placings, and has a work of separation of 1.17 J/m² for this one", "InBO₃ ends, before relaxing and in one cell of its face, in O₂, In₂B₂O₂ at 0.8 Å, O₂ at 1.6 Å, O₂ at 2.8 Å", "OsP₂ ends, before relaxing and in one cell of its face, in P, Os at 0.7 Å, P at 1.5 Å, P at 2.9 Å"], "other_endings": [], "bonding": "shortest distance across 2.15 Å (Os–O, the film's atom first); contacts within 1.17 times their covalent radii and 0.7 Å of both atoms' shortest: Os–O 4.1 per nm² at 2.15–2.44 Å, P–In 5.4 per nm² at 2.57–2.78 Å", "structure": {"cell_A": [[4.84, 0.0, 0.0], [0.0, 15.195, 0.0], [0.0, 0.0, 56.0]], "symbols": "O O In In B B O O O O O O In In B B O O O O O O In In B B O O O O O O In In B B O O O O O O In In B B O O O O O O In In B B O O O O O O In In B B O O O O O O In In B B O O O O O O In In B B O O O O O O In In B B O O O O O O In In B B O O O O O O In In B B O O O O O O In In B B O O O O O O In In B B O O O O P Os P P Os P P Os P P Os P P Os P P Os P P Os P P Os P P Os P P Os P P Os P P Os P P Os P P Os P P Os P P Os P P Os P P Os P P Os P P Os P P Os P P Os P P Os P P Os P P Os P P Os P P Os P P Os P P Os P P Os P P Os P P Os P P Os P P Os P P Os P P Os P P Os P P Os P P Os P P Os P", "substrate_atoms": 140, "positions_from_the_learned_potential_A": [[1.65, 5.25, 6.61], [3.19, 1.44, 6.61], [4.78, 0.48, 7.5], [0.05, 4.28, 7.49], [2.48, 2.33, 7.33], [2.36, 6.13, 7.33], [1.08, 2.35, 7.3], [3.75, 6.15, 7.3], [3.12, 3.27, 8.17], [1.71, 7.07, 8.17], [4.14, 0.77, 9.51], [0.69, 4.57, 9.51], [2.44, 3.56, 10.24], [2.4, 7.36, 10.24], [4.84, 5.47, 10.28], [0.0, 1.67, 10.28], [3.46, 5.47, 10.24], [1.37, 1.68, 10.24], [0.68, 6.36, 11.07], [4.16, 2.56, 11.07], [1.73, 3.89, 12.29], [3.11, 0.09, 12.29], [0.0, 6.66, 13.1], [0.0, 2.86, 13.1], [2.42, 0.96, 13.1], [2.42, 4.76, 13.1], [1.04, 0.96, 13.1], [3.8, 4.76, 13.1], [3.11, 1.84, 13.9], [1.73, 5.64, 13.9], [4.15, 6.97, 15.13], [0.69, 3.17, 15.13], [2.42, 2.15, 15.93], [2.42, 5.95, 15.93], [0.0, 4.05, 15.93], [0.0, 0.25, 15.93], [3.46, 4.05, 15.93], [1.38, 0.25, 15.93], [0.69, 4.93, 16.74], [4.15, 1.13, 16.74], [1.73, 2.45, 17.97], [3.11, 6.25, 17.97], [0.0, 5.23, 18.77], [0.0, 1.43, 18.77], [2.42, 7.13, 18.77], [2.42, 3.33, 18.77], [1.04, 7.13, 18.77], [3.8, 3.33, 18.77], [3.11, 0.41, 19.58], [1.73, 4.21, 19.58], [4.16, 5.52, 20.8], [0.68, 1.73, 20.82], [2.42, 0.75, 21.6], [2.41, 4.52, 21.6], [4.84, 2.62, 21.61], [0.0, 6.4, 21.6], [3.46, 2.64, 21.56], [1.38, 6.42, 21.59], [0.69, 3.48, 22.43], [4.14, 7.25, 22.42], [1.67, 1.09, 23.64], [3.12, 4.77, 23.66], [0.03, 3.74, 24.47], [4.8, 0.03, 24.43], [2.39, 5.61, 24.45], [2.45, 1.86, 24.47], [1.03, 5.62, 24.32], [3.79, 1.92, 24.2], [2.97, 6.48, 25.33], [1.9, 2.56, 25.52], [1.65, 12.84, 6.61], [3.19, 9.04, 6.61], [4.78, 8.08, 7.5], [0.05, 11.88, 7.49], [2.48, 9.93, 7.33], [2.36, 13.73, 7.33], [1.08, 9.95, 7.3], [3.75, 13.75, 7.3], [3.12, 10.87, 8.17], [1.71, 14.67, 8.17], [4.14, 8.37, 9.51], [0.69, 12.17, 9.51], [2.44, 11.16, 10.24], [2.4, 14.96, 10.24], [4.84, 13.07, 10.28], [0.0, 9.27, 10.28], [3.46, 13.07, 10.24], [1.37, 9.27, 10.24], [0.68, 13.96, 11.07], [4.16, 10.16, 11.07], [1.73, 11.48, 12.29], [3.11, 7.68, 12.29], [0.0, 14.26, 13.1], [0.0, 10.46, 13.1], [2.42, 8.56, 13.1], [2.42, 12.36, 13.1], [1.04, 8.56, 13.1], [3.8, 12.36, 13.1], [3.11, 9.44, 13.9], [1.73, 13.24, 13.9], [4.15, 14.57, 15.13], [0.69, 10.77, 15.13], [2.42, 9.75, 15.93], [2.42, 13.54, 15.93], [0.0, 11.64, 15.93], [0.0, 7.85, 15.93], [3.46, 11.64, 15.93], [1.38, 7.85, 15.93], [0.69, 12.52, 16.74], [4.15, 8.72, 16.74], [1.73, 10.05, 17.97], [3.11, 13.85, 17.97], [0.0, 12.83, 18.77], [0.0, 9.03, 18.77], [2.42, 14.73, 18.77], [2.42, 10.93, 18.77], [1.04, 14.73, 18.77], [3.8, 10.93, 18.77], [3.11, 8.01, 19.58], [1.73, 11.81, 19.58], [4.17, 13.11, 20.84], [0.68, 9.34, 20.82], [2.44, 8.33, 21.59], [2.41, 12.14, 21.61], [4.83, 10.22, 21.61], [4.84, 14.01, 21.63], [3.46, 10.26, 21.6], [1.37, 14.03, 21.64], [0.7, 11.09, 22.44], [4.11, 14.86, 22.44], [1.73, 8.6, 23.59], [3.04, 12.41, 23.82], [4.79, 11.36, 24.38], [0.07, 7.51, 24.39], [2.32, 13.37, 24.53], [2.56, 9.13, 24.56], [0.95, 13.3, 24.35], [3.86, 9.41, 24.22], [2.87, 14.36, 25.31], [2.05, 9.31, 25.8], [2.22, 11.95, 49.39], [0.62, 13.47, 48.45], [3.78, 11.95, 47.82], [1.35, 13.47, 46.37], [2.98, 11.95, 45.55], [4.62, 13.47, 44.82], [2.21, 11.95, 43.34], [0.56, 13.46, 42.57], [3.75, 11.94, 41.79], [1.33, 13.46, 40.34], [2.98, 11.94, 39.57], [4.62, 13.47, 38.79], [2.21, 11.95, 37.35], [0.56, 13.46, 36.57], [3.75, 11.94, 35.8], [1.33, 13.46, 34.35], [2.98, 11.94, 33.57], [4.62, 13.47, 32.8], [2.18, 11.95, 31.39], [0.56, 13.46, 30.63], [3.75, 11.95, 29.89], [1.36, 13.41, 28.46], [3.01, 11.95, 27.83], [4.68, 13.33, 26.98], [2.22, 14.99, 49.39], [0.62, 1.31, 48.45], [3.78, 14.99, 47.82], [1.35, 1.31, 46.37], [2.98, 14.99, 45.55], [4.62, 1.31, 44.82], [2.21, 14.99, 43.34], [0.56, 1.31, 42.57], [3.75, 14.98, 41.79], [1.33, 1.3, 40.34], [2.98, 14.98, 39.57], [4.62, 1.31, 38.79], [2.21, 14.99, 37.35], [0.56, 1.31, 36.57], [3.75, 14.98, 35.8], [1.33, 1.3, 34.35], [2.98, 14.98, 33.57], [4.62, 1.31, 32.8], [2.21, 14.99, 31.33], [0.55, 1.26, 30.57], [3.75, 14.94, 29.76], [1.34, 1.17, 28.34], [3.01, 14.8, 27.64], [4.64, 1.1, 26.84], [2.22, 2.83, 49.39], [0.62, 4.35, 48.45], [3.78, 2.83, 47.82], [1.35, 4.35, 46.37], [2.98, 2.83, 45.55], [4.62, 4.35, 44.82], [2.21, 2.83, 43.34], [0.56, 4.35, 42.57], [3.75, 2.82, 41.79], [1.33, 4.34, 40.34], [2.98, 2.83, 39.57], [4.62, 4.35, 38.79], [2.21, 2.83, 37.35], [0.56, 4.35, 36.57], [3.75, 2.82, 35.8], [1.33, 4.34, 34.35], [2.98, 2.83, 33.57], [4.62, 4.35, 32.8], [2.21, 2.83, 31.26], [0.55, 4.35, 30.5], [3.76, 2.76, 29.65], [1.45, 4.36, 28.13], [2.95, 2.52, 27.51], [4.39, 4.31, 26.94], [2.22, 5.87, 49.39], [0.62, 7.39, 48.45], [3.78, 5.87, 47.82], [1.35, 7.39, 46.37], [2.98, 5.87, 45.55], [4.62, 7.39, 44.82], [2.21, 5.87, 43.34], [0.56, 7.38, 42.57], [3.75, 5.86, 41.79], [1.33, 7.38, 40.34], [2.98, 5.86, 39.57], [4.62, 7.39, 38.79], [2.21, 5.87, 37.35], [0.56, 7.38, 36.57], [3.75, 5.86, 35.8], [1.33, 7.38, 34.35], [2.98, 5.86, 33.57], [4.62, 7.39, 32.8], [2.22, 5.86, 31.27], [0.57, 7.43, 30.58], [3.77, 5.93, 29.67], [1.42, 7.52, 28.38], [3.06, 6.19, 27.52], [4.72, 7.62, 26.93], [2.22, 8.91, 49.39], [0.62, 10.43, 48.45], [3.78, 8.91, 47.82], [1.35, 10.43, 46.37], [2.98, 8.91, 45.55], [4.62, 10.43, 44.82], [2.21, 8.91, 43.34], [0.56, 10.42, 42.57], [3.75, 8.9, 41.79], [1.33, 10.42, 40.34], [2.98, 8.9, 39.57], [4.62, 10.43, 38.79], [2.21, 8.91, 37.35], [0.56, 10.42, 36.57], [3.75, 8.9, 35.8], [1.33, 10.42, 34.35], [2.98, 8.9, 33.57], [4.62, 10.43, 32.8], [2.23, 8.92, 31.33], [0.56, 10.44, 30.62], [3.78, 8.95, 29.77], [1.35, 10.5, 28.41], [3.01, 9.09, 27.63], [4.66, 10.61, 26.88]], "relaxed_positions_A": [[1.65, 5.25, 6.61], [3.19, 1.44, 6.61], [4.78, 0.48, 7.5], [0.05, 4.28, 7.49], [2.48, 2.33, 7.33], [2.36, 6.13, 7.33], [1.08, 2.35, 7.3], [3.75, 6.15, 7.3], [3.12, 3.27, 8.17], [1.71, 7.07, 8.17], [4.14, 0.77, 9.51], [0.69, 4.57, 9.51], [2.44, 3.56, 10.24], [2.4, 7.36, 10.24], [4.84, 5.47, 10.28], [0.0, 1.67, 10.28], [3.46, 5.47, 10.24], [1.37, 1.68, 10.24], [0.68, 6.36, 11.07], [4.16, 2.56, 11.07], [1.73, 3.89, 12.29], [3.11, 0.09, 12.29], [0.0, 6.66, 13.1], [0.0, 2.86, 13.1], [2.42, 0.96, 13.1], [2.42, 4.76, 13.1], [1.04, 0.96, 13.1], [3.8, 4.76, 13.1], [3.11, 1.84, 13.9], [1.73, 5.64, 13.9], [4.15, 6.97, 15.13], [0.69, 3.17, 15.13], [2.42, 2.15, 15.93], [2.42, 5.95, 15.93], [0.0, 4.05, 15.93], [0.0, 0.25, 15.93], [3.46, 4.05, 15.93], [1.38, 0.25, 15.93], [0.69, 4.93, 16.74], [4.15, 1.13, 16.74], [1.73, 2.45, 17.97], [3.11, 6.25, 17.97], [0.0, 5.23, 18.77], [0.0, 1.43, 18.77], [2.42, 7.13, 18.77], [2.42, 3.33, 18.77], [1.04, 7.13, 18.77], [3.8, 3.33, 18.77], [3.11, 0.41, 19.58], [1.73, 4.21, 19.58], [4.16, 5.53, 20.78], [0.69, 1.72, 20.8], [2.42, 0.75, 21.63], [2.43, 4.53, 21.6], [4.84, 2.62, 21.58], [0.01, 6.4, 21.59], [3.47, 2.63, 21.55], [1.38, 6.43, 21.56], [0.7, 3.49, 22.38], [4.15, 7.25, 22.42], [1.65, 1.16, 23.67], [3.13, 4.75, 23.63], [0.07, 3.74, 24.41], [4.81, 0.02, 24.45], [2.4, 5.59, 24.43], [2.43, 1.95, 24.49], [1.04, 5.63, 24.25], [3.79, 1.94, 24.26], [2.98, 6.41, 25.34], [1.89, 2.76, 25.46], [1.65, 12.84, 6.61], [3.19, 9.04, 6.61], [4.78, 8.08, 7.5], [0.05, 11.88, 7.49], [2.48, 9.93, 7.33], [2.36, 13.73, 7.33], [1.08, 9.95, 7.3], [3.75, 13.75, 7.3], [3.12, 10.87, 8.17], [1.71, 14.67, 8.17], [4.14, 8.37, 9.51], [0.69, 12.17, 9.51], [2.44, 11.16, 10.24], [2.4, 14.96, 10.24], [4.84, 13.07, 10.28], [0.0, 9.27, 10.28], [3.46, 13.07, 10.24], [1.37, 9.27, 10.24], [0.68, 13.96, 11.07], [4.16, 10.16, 11.07], [1.73, 11.48, 12.29], [3.11, 7.68, 12.29], [0.0, 14.26, 13.1], [0.0, 10.46, 13.1], [2.42, 8.56, 13.1], [2.42, 12.36, 13.1], [1.04, 8.56, 13.1], [3.8, 12.36, 13.1], [3.11, 9.44, 13.9], [1.73, 13.24, 13.9], [4.15, 14.57, 15.13], [0.69, 10.77, 15.13], [2.42, 9.75, 15.93], [2.42, 13.54, 15.93], [0.0, 11.64, 15.93], [0.0, 7.85, 15.93], [3.46, 11.64, 15.93], [1.38, 7.85, 15.93], [0.69, 12.52, 16.74], [4.15, 8.72, 16.74], [1.73, 10.05, 17.97], [3.11, 13.85, 17.97], [0.0, 12.83, 18.77], [0.0, 9.03, 18.77], [2.42, 14.73, 18.77], [2.42, 10.93, 18.77], [1.04, 14.73, 18.77], [3.8, 10.93, 18.77], [3.11, 8.01, 19.58], [1.73, 11.81, 19.58], [4.17, 13.11, 20.83], [0.69, 9.33, 20.81], [2.44, 8.32, 21.62], [2.42, 12.12, 21.62], [4.84, 10.21, 21.61], [4.84, 14.01, 21.62], [3.46, 10.24, 21.59], [1.38, 14.03, 21.62], [0.7, 11.06, 22.44], [4.14, 14.88, 22.42], [1.72, 8.57, 23.62], [3.04, 12.36, 23.77], [4.79, 11.34, 24.4], [0.04, 7.49, 24.43], [2.33, 13.36, 24.44], [2.53, 9.13, 24.59], [0.96, 13.28, 24.32], [3.84, 9.39, 24.26], [2.91, 14.36, 25.15], [1.99, 9.38, 25.81], [2.16, 12.08, 49.44], [0.56, 13.6, 48.49], [3.72, 12.08, 47.87], [1.3, 13.6, 46.42], [2.93, 12.08, 45.6], [4.56, 13.6, 44.86], [2.15, 12.08, 43.39], [0.5, 13.6, 42.61], [3.7, 12.08, 41.84], [1.27, 13.6, 40.39], [2.92, 12.08, 39.61], [4.57, 13.61, 38.84], [2.15, 12.08, 37.39], [0.5, 13.6, 36.62], [3.7, 12.08, 35.84], [1.27, 13.6, 34.39], [2.92, 12.08, 33.62], [4.57, 13.61, 32.84], [2.13, 12.08, 31.44], [0.51, 13.61, 30.69], [3.72, 12.08, 29.93], [1.31, 13.59, 28.54], [2.98, 12.12, 27.85], [4.66, 13.58, 27.01], [2.16, 15.12, 49.44], [0.56, 1.45, 48.49], [3.72, 15.12, 47.87], [1.3, 1.45, 46.42], [2.93, 15.12, 45.6], [4.56, 1.45, 44.86], [2.15, 15.12, 43.39], [0.5, 1.44, 42.61], [3.7, 15.12, 41.84], [1.27, 1.44, 40.39], [2.92, 15.12, 39.61], [4.57, 1.45, 38.84], [2.15, 15.12, 37.39], [0.5, 1.44, 36.62], [3.7, 15.12, 35.84], [1.27, 1.44, 34.39], [2.92, 15.12, 33.62], [4.57, 1.45, 32.84], [2.14, 15.14, 31.43], [0.51, 1.45, 30.64], [3.7, 15.13, 29.89], [1.31, 1.39, 28.44], [2.98, 15.04, 27.79], [4.62, 1.29, 26.91], [2.16, 2.97, 49.44], [0.56, 4.49, 48.49], [3.72, 2.97, 47.87], [1.3, 4.49, 46.42], [2.93, 2.97, 45.6], [4.56, 4.49, 44.86], [2.15, 2.97, 43.39], [0.5, 4.48, 42.61], [3.7, 2.96, 41.84], [1.27, 4.48, 40.39], [2.92, 2.96, 39.61], [4.57, 4.49, 38.84], [2.15, 2.97, 37.39], [0.5, 4.48, 36.62], [3.7, 2.96, 35.84], [1.27, 4.48, 34.39], [2.92, 2.96, 33.62], [4.57, 4.49, 32.84], [2.15, 2.97, 31.38], [0.52, 4.48, 30.6], [3.72, 2.96, 29.79], [1.34, 4.47, 28.38], [2.94, 2.89, 27.65], [4.57, 4.44, 26.92], [2.16, 6.01, 49.44], [0.56, 7.52, 48.49], [3.72, 6.0, 47.87], [1.3, 7.52, 46.42], [2.93, 6.01, 45.6], [4.56, 7.53, 44.86], [2.15, 6.01, 43.39], [0.5, 7.52, 42.61], [3.7, 6.0, 41.84], [1.27, 7.52, 40.39], [2.92, 6.0, 39.61], [4.57, 7.53, 38.84], [2.15, 6.01, 37.39], [0.5, 7.52, 36.62], [3.7, 6.0, 35.84], [1.27, 7.52, 34.39], [2.92, 6.0, 33.62], [4.57, 7.53, 32.84], [2.16, 5.99, 31.38], [0.53, 7.52, 30.64], [3.72, 6.0, 29.8], [1.38, 7.56, 28.45], [3.04, 6.06, 27.63], [4.66, 7.62, 26.99], [2.16, 9.04, 49.44], [0.56, 10.56, 48.49], [3.72, 9.04, 47.87], [1.3, 10.56, 46.42], [2.93, 9.04, 45.6], [4.56, 10.56, 44.86], [2.15, 9.05, 43.39], [0.5, 10.56, 42.61], [3.7, 9.04, 41.84], [1.27, 10.56, 40.39], [2.92, 9.04, 39.61], [4.57, 10.57, 38.84], [2.15, 9.05, 37.39], [0.5, 10.56, 36.62], [3.7, 9.04, 35.84], [1.27, 10.56, 34.39], [2.92, 9.04, 33.62], [4.57, 10.57, 32.84], [2.16, 9.04, 31.4], [0.51, 10.57, 30.66], [3.73, 9.04, 29.84], [1.33, 10.61, 28.47], [2.98, 9.14, 27.71], [4.6, 10.69, 26.93]], "largest_force_eV_per_A": 0.043}, "run_times": ["structure search with the learned potential PET-MAD and D3 (260 atoms): 610 s on 16 vCPUs (Intel Xeon).", "r²SCAN+rVV10 potentials and edges of a bulk crystal in our DFT code, 2 runs (6 to 10 atoms): 7 to 11 s each on 16 vCPUs (AMD EPYC, Intel Xeon).", "HSE06 band edges of a bulk crystal in our DFT code, 2 runs (6 to 10 atoms): 7 to 9 s each on 16 vCPUs (AMD EPYC, Intel Xeon).", "r²SCAN+rVV10 relaxation of a slab in our DFT code, 3 runs (120 to 260 atoms): 174 to 2,787 s each on 16 vCPUs (AMD EPYC, Intel Xeon).", "r²SCAN+rVV10 single point of a slab in our DFT code (260 atoms): 519 s on 60 vCPUs (AMD EPYC).", "r²SCAN+rVV10 single point of a slab in our DFT code, 2 runs (120 to 140 atoms): 106 to 179 s each on 16 vCPUs (Intel Xeon)."]}